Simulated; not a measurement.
{"series": "Thermal ALD on Cu(111) from [Cu(iPr-amd)]2", "what_changes": "the co-reactant", "about": "These values are gathered from the members' own records, and the series may have further members that aren't given here. A pair of members is compared in the methods that have both. The methods disagree on it if two put it in opposite orders, each by more than any stated margin, and it's otherwise too close to tell if one is within that margin. Signs are counted likewise. A percentage is null where the mean size is within the margin. Agreement between methods doesn't show that they're right.", "quantities": [{"quantity": "the lowest temperature at which the film grows, limited or not, in K", "methods_and_checks": ["Our own mean-field simulations of thermal ALD on one face of the film, every 25 °C from 50 to 650 °C, with rate constants from plane-wave DFT: rev-vdW-DF2's structures and vibrations, and each functional's single points. Doses are 10 Pa of the precursor for 2 s and 100 Pa of each co-reactant for 10 s. optB88-vdW is close kin to rev-vdW-DF2, and RPBE has no dispersion, which can give a molecule a false barrier to landing. The model has only the film's own surface and buries free carbon only where a quantity says so, so it can miss the decomposition that ends a real window. It assumes that by-products never return, so that an uphill cycle can run, that a dose of Si or B limits itself, and that just one layer of a compound film can react in a cycle, and mixes freely. It also assumes that H and a co-reactant's own species don't crowd the precursor's, though in DFT's layers they do. Many windows rest on that, so a note gives rev-vdW-DF2's value with shared crowding where it differs. Each cycle has its own list of steps, whose choice can change a carbon-bearing precursor's growth hundreds of times, and decide whether there is any. A full layer can jam, since a step's products need their whole size in it, which can give a false lack of growth. Growth can be very sensitive to those sizes: making one residue 7% smaller cut one cycle's a hundredfold, and giving fragments that differ only in H their own sizes, in place of one, moved some onsets by over 200 K, in several functionals alike. Growth counts as the film's where it's near its composition, the precursor doesn't go on depositing with its residues, and no one foreign solid stays favoured, with over one atom a nm² of its foreign elements on the face, through all the doses (in unlimited growth, the precursor's) of the last cycle, or of most of the last ones where they swing. One usually is after some dose, so a real film may be impure. Growth doesn't count as self-limited where a longer dose of the precursor, or of a co-reactant with Al or Zn, was found to raise the deposit steeply, to several layers. All four functionals put every checked deposition from a halide, a carbonyl or RuO4 too far uphill, by about half of its enthalpy's mean size, so a lack of growth, or etching, may be false even where they agree. This model missed our pass mark against published processes (70% of each outcome right, and temperatures within 50 K, better than guessing their median and 75% in order). So did an earlier version, whose cases guided its changes. It ran at its own doses, on flat faces, and is fitted to no case, but wasn't built blind to any. Growth counted, self-limited or not, at any temperature that the paper tried, unless one foreign solid stayed favoured. The figures are rev-vdW-DF2's. Its new cases are too few for a pass. Of 6 processes that grew the metal, it grew it in 3, but all of those are just old cases with one more dose. In 6 that grew an oxide or a nitride, it grew no metal, but nothing else either. For 7 precursors, its temperatures of decomposition were a mean 219 K from the published ones (42% of the absolute temperature; +162 K with its sign), or 120 K (23%; +40 K) if their carbon can become graphite, against 85 K for guessing their median. Many of the published ones are only upper bounds, and one is disputed. On the old cases, which are no test of the changes, it grew the metal in 19 of the 24 that did (RPBE in 4, and rev-vdW-DF2 in 2 if every adsorbate crowds every other), and wrongly in 3 of the 11 that didn't. It was off by 78 K (16%; +58 K) in 18 lowest reported temperatures of growth, against 47 K for guessing, and by 267 K (50%; +255 K) in 8 of decomposition, or 126 K (24%; +37 K) with graphite, against 86 K. Temperatures outside 50 to 650 °C count as those ends, and without graphite 9 of the 15 precursors didn't decompose below 650 °C. Most of the processes that grew the metal burn the ligands of Ru, Rh or Ir, and none confirms the model's growth from a chloride, or of a silicide or an aluminide. The model also missed our pass mark on published processes for Co, Cu, Ni, Pt, W and four nitrides, with no silicide or aluminide among them. They were listed beforehand, but the model was then changed after runs on closely related cycles, and a few weren't calculated. In rev-vdW-DF2 it grew the metal in 13 of 15 that did (7 if every adsorbate crowds every other, and 4 in RPBE), though two of those were only a Cu precursor's own decomposition. The count stayed at 13 until more of nitrogen's steps were added, which made it 14, but that came after these results had been seen, so the gain is no test. It grew the metal in just 2 of 12 more that had been set aside as poorer tests. It grew a conducting nitride in 2 of 10 that did, and only from 450 °C. Of 28 that gave an oxide, another nitride or nothing, it wrongly grew the conductor in 11 (4 with that crowding), and nothing in 14. With O₂ or O₃ as the only co-reactant, all 12 processes of Co, Cu, Ni and W really gave oxides, but it gave the metal in 7. It was off by a mean 122 K (23% of the absolute temperature; +89 K with its sign) in 11 lowest reported temperatures of growth, most of all on the nitrides, against 79 K for guessing their median. In 11 temperatures of decomposition, many only bounds and none on Cu or Ni, it was off by 264 K (51%; +264 K), or 135 K (26%; +84 K) with graphite, against 66 K. Those figures count as 650 °C the 2 that didn't grow below that, and the 7 that didn't decompose (1 with graphite)."], "members": [{"member": "(CH3)2NNH2", "note": "None up to 923 K in RPBE. With shared crowding, 398 K. The cycles already deposit from 323 K in rev-vdW-DF2 (solid Cu3N), 323 K in r²SCAN+rVV10 (solid Cu3N), 323 K in optB88-vdW (solid Cu3N) and 923 K in RPBE (solid C), and only the favouring of that solid keeps this from counting. How much of it would form wasn't calculated. As the precursor lands, a ligand already lets go of much of its hold on the metal, so its binding includes that, and its first barriers aren't those of the whole molecule. Whether a search finds such a form is partly chance, and can make similar precursors' binding differ by over 2 eV. The precursor's carbon has no sink in the model's main runs, so any that stays shuts the face, and limits the growth by assumption. A lack of deposition by the precursor alone, or a window's upper end, is therefore no sign that it's stable. In the other limit, if its carbon can also become graphite with no barrier, which may be too easy, the precursor alone first goes on depositing at 50 °C in rev-vdW-DF2. Only bare C atoms and chains become graphite, so any other fragments can jam the face, and delay that by over 100 K. Growth counts as self-limited at 100 °C in rev-vdW-DF2, though it's unlimited at a lower temperature. Only thresholds tell the two apart, so it may still rise in step with the dose. Near or below the simulated amounts of NH* and N*, DFT's layers rebuild the face or react, so their saturation is unsure, and a real face may go on reacting.", "rev-vdW-DF2": 498.0, "r²SCAN+rVV10": 398.0, "optB88-vdW": 448.0}, {"member": "(CH3)3CNH2", "note": "None up to 923 K in RPBE. Perhaps lower in rev-vdW-DF2, r²SCAN+rVV10 and optB88-vdW. The cycles already deposit from 923 K in RPBE (solid C), and only the favouring of that solid keeps this from counting. How much of it would form wasn't calculated. As the precursor lands, a ligand already lets go of much of its hold on the metal, so its binding includes that, and its first barriers aren't those of the whole molecule. Whether a search finds such a form is partly chance, and can make similar precursors' binding differ by over 2 eV. The precursor's carbon has no sink in the model's main runs, so any that stays shuts the face, and limits the growth by assumption. A lack of deposition by the precursor alone, or a window's upper end, is therefore no sign that it's stable. In the other limit, if its carbon can also become graphite with no barrier, which may be too easy, the precursor alone first goes on depositing at 50 °C in rev-vdW-DF2. Only bare C atoms and chains become graphite, so any other fragments can jam the face, and delay that by over 100 K.", "rev-vdW-DF2": 323.0, "r²SCAN+rVV10": 323.0, "optB88-vdW": 323.0}, {"member": "Al(CH3)3", "note": "None up to 923 K in RPBE. Perhaps lower in rev-vdW-DF2 and r²SCAN+rVV10. With shared crowding, 348 K. As the precursor lands, a ligand already lets go of much of its hold on the metal, so its binding includes that, and its first barriers aren't those of the whole molecule. Whether a search finds such a form is partly chance, and can make similar precursors' binding differ by over 2 eV. The precursor's carbon has no sink in the model's main runs, so any that stays shuts the face, and limits the growth by assumption. A lack of deposition by the precursor alone, or a window's upper end, is therefore no sign that it's stable. In the other limit, if its carbon can also become graphite with no barrier, which may be too easy, the precursor alone first goes on depositing at 50 °C in rev-vdW-DF2. Only bare C atoms and chains become graphite, so any other fragments can jam the face, and delay that by over 100 K.", "rev-vdW-DF2": 323.0, "r²SCAN+rVV10": 323.0, "optB88-vdW": 348.0}, {"member": "AlH3(N(CH3)3)", "note": "None up to 923 K in rev-vdW-DF2, r²SCAN+rVV10, optB88-vdW and RPBE. As the precursor lands, a ligand already lets go of much of its hold on the metal, so its binding includes that, and its first barriers aren't those of the whole molecule. Whether a search finds such a form is partly chance, and can make similar precursors' binding differ by over 2 eV. The precursor's carbon has no sink in the model's main runs, so any that stays shuts the face, and limits the growth by assumption. A lack of deposition by the precursor alone, or a window's upper end, is therefore no sign that it's stable. In the other limit, if its carbon can also become graphite with no barrier, which may be too easy, the precursor alone first goes on depositing at 50 °C in rev-vdW-DF2. Only bare C atoms and chains become graphite, so any other fragments can jam the face, and delay that by over 100 K."}, {"member": "B2H6", "note": "None up to 923 K in RPBE. Perhaps lower in rev-vdW-DF2, r²SCAN+rVV10 and optB88-vdW. The cycles already deposit from 923 K in RPBE (solid B), and only the favouring of that solid keeps this from counting. How much of it would form wasn't calculated. At 100 °C rev-vdW-DF2 favours solid B after B2H6, by 0.49 eV an atom. The model keeps such atoms on top, for another dose to remove, so a real film may be less pure, or that solid. As the precursor lands, a ligand already lets go of much of its hold on the metal, so its binding includes that, and its first barriers aren't those of the whole molecule. Whether a search finds such a form is partly chance, and can make similar precursors' binding differ by over 2 eV. The precursor's carbon has no sink in the model's main runs, so any that stays shuts the face, and limits the growth by assumption. A lack of deposition by the precursor alone, or a window's upper end, is therefore no sign that it's stable. In the other limit, if its carbon can also become graphite with no barrier, which may be too easy, the precursor alone first goes on depositing at 50 °C in rev-vdW-DF2. Only bare C atoms and chains become graphite, so any other fragments can jam the face, and delay that by over 100 K. Growth counts as self-limited at 100 °C in rev-vdW-DF2, though it's unlimited at a lower temperature. Only thresholds tell the two apart, so it may still rise in step with the dose.", "rev-vdW-DF2": 323.0, "r²SCAN+rVV10": 323.0, "optB88-vdW": 323.0}, {"member": "CH3CH(CH3)OH", "note": "None up to 923 K in RPBE. Perhaps lower in rev-vdW-DF2, r²SCAN+rVV10 and optB88-vdW. The cycles already deposit from 923 K in RPBE (solid C), and only the favouring of that solid keeps this from counting. How much of it would form wasn't calculated. As the precursor lands, a ligand already lets go of much of its hold on the metal, so its binding includes that, and its first barriers aren't those of the whole molecule. Whether a search finds such a form is partly chance, and can make similar precursors' binding differ by over 2 eV. The precursor's carbon has no sink in the model's main runs, so any that stays shuts the face, and limits the growth by assumption. A lack of deposition by the precursor alone, or a window's upper end, is therefore no sign that it's stable. In the other limit, if its carbon can also become graphite with no barrier, which may be too easy, the precursor alone first goes on depositing at 50 °C in rev-vdW-DF2. Only bare C atoms and chains become graphite, so any other fragments can jam the face, and delay that by over 100 K.", "rev-vdW-DF2": 323.0, "r²SCAN+rVV10": 323.0, "optB88-vdW": 323.0}, {"member": "CH3CH2I and then H2", "note": "None up to 923 K in RPBE. Perhaps lower in rev-vdW-DF2. With shared crowding, 648 K. The cycles already deposit from 323 K in r²SCAN+rVV10 (solid CuI) and 323 K in optB88-vdW (solid CuI), and only the favouring of that solid keeps this from counting. How much of it would form wasn't calculated. As the precursor lands, a ligand already lets go of much of its hold on the metal, so its binding includes that, and its first barriers aren't those of the whole molecule. Whether a search finds such a form is partly chance, and can make similar precursors' binding differ by over 2 eV. The precursor's carbon has no sink in the model's main runs, so any that stays shuts the face, and limits the growth by assumption. A lack of deposition by the precursor alone, or a window's upper end, is therefore no sign that it's stable. In the other limit, if its carbon can also become graphite with no barrier, which may be too easy, the precursor alone first goes on depositing at 50 °C in rev-vdW-DF2. Only bare C atoms and chains become graphite, so any other fragments can jam the face, and delay that by over 100 K. Up to 400 °C the film is etched as CuI in only some functionals (375 to 400 °C in RPBE), so that may be their error. At 375 °C that gas's vapour pressure is about 1e-5 Pa in rev-vdW-DF2, 1e-8 Pa in r²SCAN+rVV10, 1e-5 Pa in optB88-vdW and 1e2 Pa in RPBE.", "rev-vdW-DF2": 323.0, "r²SCAN+rVV10": 373.0, "optB88-vdW": 373.0}, {"member": "CH3CH2OH", "note": "None up to 923 K in RPBE. Perhaps lower in rev-vdW-DF2, r²SCAN+rVV10 and optB88-vdW. The cycles already deposit from 923 K in RPBE (solid C), and only the favouring of that solid keeps this from counting. How much of it would form wasn't calculated. As the precursor lands, a ligand already lets go of much of its hold on the metal, so its binding includes that, and its first barriers aren't those of the whole molecule. Whether a search finds such a form is partly chance, and can make similar precursors' binding differ by over 2 eV. The precursor's carbon has no sink in the model's main runs, so any that stays shuts the face, and limits the growth by assumption. A lack of deposition by the precursor alone, or a window's upper end, is therefore no sign that it's stable. In the other limit, if its carbon can also become graphite with no barrier, which may be too easy, the precursor alone first goes on depositing at 50 °C in rev-vdW-DF2. Only bare C atoms and chains become graphite, so any other fragments can jam the face, and delay that by over 100 K.", "rev-vdW-DF2": 323.0, "r²SCAN+rVV10": 323.0, "optB88-vdW": 323.0}, {"member": "H2", "note": "None up to 923 K in RPBE. Perhaps lower in rev-vdW-DF2, r²SCAN+rVV10 and optB88-vdW. As the precursor lands, a ligand already lets go of much of its hold on the metal, so its binding includes that, and its first barriers aren't those of the whole molecule. Whether a search finds such a form is partly chance, and can make similar precursors' binding differ by over 2 eV. The precursor's carbon has no sink in the model's main runs, so any that stays shuts the face, and limits the growth by assumption. A lack of deposition by the precursor alone, or a window's upper end, is therefore no sign that it's stable. In the other limit, if its carbon can also become graphite with no barrier, which may be too easy, the precursor alone first goes on depositing at 50 °C in rev-vdW-DF2. Only bare C atoms and chains become graphite, so any other fragments can jam the face, and delay that by over 100 K.", "rev-vdW-DF2": 323.0, "r²SCAN+rVV10": 323.0, "optB88-vdW": 323.0}, {"member": "H2O", "note": "None up to 923 K in RPBE. Perhaps lower in rev-vdW-DF2 and optB88-vdW. With shared crowding, 348 K. The cycles already deposit from 323 K in r²SCAN+rVV10 (solid CuO) and 923 K in RPBE (solid C), and only the favouring of that solid keeps this from counting. How much of it would form wasn't calculated. As the precursor lands, a ligand already lets go of much of its hold on the metal, so its binding includes that, and its first barriers aren't those of the whole molecule. Whether a search finds such a form is partly chance, and can make similar precursors' binding differ by over 2 eV. The precursor's carbon has no sink in the model's main runs, so any that stays shuts the face, and limits the growth by assumption. A lack of deposition by the precursor alone, or a window's upper end, is therefore no sign that it's stable. In the other limit, if its carbon can also become graphite with no barrier, which may be too easy, the precursor alone first goes on depositing at 50 °C in rev-vdW-DF2. Only bare C atoms and chains become graphite, so any other fragments can jam the face, and delay that by over 100 K.", "rev-vdW-DF2": 323.0, "r²SCAN+rVV10": 348.0, "optB88-vdW": 323.0}, {"member": "H2O2", "note": "None up to 923 K in rev-vdW-DF2, r²SCAN+rVV10 and RPBE. The cycles already deposit from 523 K in rev-vdW-DF2 (solid C), 573 K in r²SCAN+rVV10 (solid C), 523 K in optB88-vdW (solid C) and 898 K in RPBE (solid C), and only the favouring of that solid keeps this from counting. How much of it would form wasn't calculated. As the precursor lands, a ligand already lets go of much of its hold on the metal, so its binding includes that, and its first barriers aren't those of the whole molecule. Whether a search finds such a form is partly chance, and can make similar precursors' binding differ by over 2 eV. The precursor's carbon has no sink in the model's main runs, so any that stays shuts the face, and limits the growth by assumption. A lack of deposition by the precursor alone, or a window's upper end, is therefore no sign that it's stable. In the other limit, if its carbon can also become graphite with no barrier, which may be too easy, the precursor alone first goes on depositing at 50 °C in rev-vdW-DF2. Only bare C atoms and chains become graphite, so any other fragments can jam the face, and delay that by over 100 K. At 250 °C in optB88-vdW the cycles don't settle, but swing, and their mean is given. Such swings need the model's uniform layer, and may not be real. Near or below the simulated amounts of N* and O*, DFT's layers rebuild the face or react, so their saturation is unsure, and a real face may go on reacting.", "optB88-vdW": 573.0}, {"member": "HCHO", "note": "None up to 923 K in RPBE. Perhaps lower in rev-vdW-DF2 and optB88-vdW. The cycles already deposit from 923 K in RPBE (solid C), and only the favouring of that solid keeps this from counting. How much of it would form wasn't calculated. As the precursor lands, a ligand already lets go of much of its hold on the metal, so its binding includes that, and its first barriers aren't those of the whole molecule. Whether a search finds such a form is partly chance, and can make similar precursors' binding differ by over 2 eV. The precursor's carbon has no sink in the model's main runs, so any that stays shuts the face, and limits the growth by assumption. A lack of deposition by the precursor alone, or a window's upper end, is therefore no sign that it's stable. In the other limit, if its carbon can also become graphite with no barrier, which may be too easy, the precursor alone first goes on depositing at 50 °C in rev-vdW-DF2. Only bare C atoms and chains become graphite, so any other fragments can jam the face, and delay that by over 100 K.", "rev-vdW-DF2": 323.0, "r²SCAN+rVV10": 373.0, "optB88-vdW": 323.0}, {"member": "HCOOH", "note": "None up to 923 K in RPBE. Perhaps lower in rev-vdW-DF2, r²SCAN+rVV10 and optB88-vdW. As the precursor lands, a ligand already lets go of much of its hold on the metal, so its binding includes that, and its first barriers aren't those of the whole molecule. Whether a search finds such a form is partly chance, and can make similar precursors' binding differ by over 2 eV. The precursor's carbon has no sink in the model's main runs, so any that stays shuts the face, and limits the growth by assumption. A lack of deposition by the precursor alone, or a window's upper end, is therefore no sign that it's stable. In the other limit, if its carbon can also become graphite with no barrier, which may be too easy, the precursor alone first goes on depositing at 50 °C in rev-vdW-DF2. Only bare C atoms and chains become graphite, so any other fragments can jam the face, and delay that by over 100 K.", "rev-vdW-DF2": 323.0, "r²SCAN+rVV10": 323.0, "optB88-vdW": 323.0}, {"member": "HI and then H2", "note": "None up to 923 K in RPBE. Perhaps lower in rev-vdW-DF2. With shared crowding, 648 K. The cycles already deposit from 323 K in r²SCAN+rVV10 (solid CuI) and 323 K in optB88-vdW (solid CuI), and only the favouring of that solid keeps this from counting. How much of it would form wasn't calculated. As the precursor lands, a ligand already lets go of much of its hold on the metal, so its binding includes that, and its first barriers aren't those of the whole molecule. Whether a search finds such a form is partly chance, and can make similar precursors' binding differ by over 2 eV. The precursor's carbon has no sink in the model's main runs, so any that stays shuts the face, and limits the growth by assumption. A lack of deposition by the precursor alone, or a window's upper end, is therefore no sign that it's stable. In the other limit, if its carbon can also become graphite with no barrier, which may be too easy, the precursor alone first goes on depositing at 50 °C in rev-vdW-DF2. Only bare C atoms and chains become graphite, so any other fragments can jam the face, and delay that by over 100 K. Up to 400 °C the film is etched as CuI in only some functionals (250 to 400 °C in RPBE), so that may be their error. At 250 °C that gas's vapour pressure is about 1e-9 Pa in rev-vdW-DF2, 1e-13 Pa in r²SCAN+rVV10, 1e-9 Pa in optB88-vdW and 1e-1 Pa in RPBE.", "rev-vdW-DF2": 323.0, "r²SCAN+rVV10": 373.0, "optB88-vdW": 373.0}, {"member": "N2H4", "note": "None up to 923 K in RPBE. With shared crowding, 523 K. The cycles already deposit from 323 K in rev-vdW-DF2 (solid Cu3N), 323 K in r²SCAN+rVV10 (solid Cu3N) and 323 K in optB88-vdW (solid Cu3N), and only the favouring of that solid keeps this from counting. How much of it would form wasn't calculated. As the precursor lands, a ligand already lets go of much of its hold on the metal, so its binding includes that, and its first barriers aren't those of the whole molecule. Whether a search finds such a form is partly chance, and can make similar precursors' binding differ by over 2 eV. The precursor's carbon has no sink in the model's main runs, so any that stays shuts the face, and limits the growth by assumption. A lack of deposition by the precursor alone, or a window's upper end, is therefore no sign that it's stable. In the other limit, if its carbon can also become graphite with no barrier, which may be too easy, the precursor alone first goes on depositing at 50 °C in rev-vdW-DF2. Only bare C atoms and chains become graphite, so any other fragments can jam the face, and delay that by over 100 K. Near or below the simulated amounts of N*, DFT's layers rebuild the face or react, so their saturation is unsure, and a real face may go on reacting.", "rev-vdW-DF2": 423.0, "r²SCAN+rVV10": 398.0, "optB88-vdW": 473.0}, {"member": "N2O", "note": "None up to 923 K in RPBE. With shared crowding, none. The cycles already deposit from 423 K in rev-vdW-DF2 (solid C), 498 K in r²SCAN+rVV10 (solid Cu3N), 398 K in optB88-vdW (solid C) and 923 K in RPBE (solid C), and only the favouring of that solid keeps this from counting. How much of it would form wasn't calculated. As the precursor lands, a ligand already lets go of much of its hold on the metal, so its binding includes that, and its first barriers aren't those of the whole molecule. Whether a search finds such a form is partly chance, and can make similar precursors' binding differ by over 2 eV. The precursor's carbon has no sink in the model's main runs, so any that stays shuts the face, and limits the growth by assumption. A lack of deposition by the precursor alone, or a window's upper end, is therefore no sign that it's stable. In the other limit, if its carbon can also become graphite with no barrier, which may be too easy, the precursor alone first goes on depositing at 50 °C in rev-vdW-DF2. Only bare C atoms and chains become graphite, so any other fragments can jam the face, and delay that by over 100 K. Near or below the simulated amounts of N* and O*, DFT's layers rebuild the face or react, so their saturation is unsure, and a real face may go on reacting.", "rev-vdW-DF2": 473.0, "r²SCAN+rVV10": 523.0, "optB88-vdW": 498.0}, {"member": "NH3", "note": "None up to 923 K in RPBE. Perhaps lower in rev-vdW-DF2, r²SCAN+rVV10 and optB88-vdW. With shared crowding, 348 K. The cycles already deposit from 923 K in RPBE (solid C), and only the favouring of that solid keeps this from counting. How much of it would form wasn't calculated. As the precursor lands, a ligand already lets go of much of its hold on the metal, so its binding includes that, and its first barriers aren't those of the whole molecule. Whether a search finds such a form is partly chance, and can make similar precursors' binding differ by over 2 eV. The precursor's carbon has no sink in the model's main runs, so any that stays shuts the face, and limits the growth by assumption. A lack of deposition by the precursor alone, or a window's upper end, is therefore no sign that it's stable. In the other limit, if its carbon can also become graphite with no barrier, which may be too easy, the precursor alone first goes on depositing at 50 °C in rev-vdW-DF2. Only bare C atoms and chains become graphite, so any other fragments can jam the face, and delay that by over 100 K.", "rev-vdW-DF2": 323.0, "r²SCAN+rVV10": 323.0, "optB88-vdW": 323.0}, {"member": "NH3 and then H2", "note": "None up to 923 K in RPBE. Perhaps lower in rev-vdW-DF2, r²SCAN+rVV10 and optB88-vdW. The cycles already deposit from 923 K in RPBE (solid C), and only the favouring of that solid keeps this from counting. How much of it would form wasn't calculated. As the precursor lands, a ligand already lets go of much of its hold on the metal, so its binding includes that, and its first barriers aren't those of the whole molecule. Whether a search finds such a form is partly chance, and can make similar precursors' binding differ by over 2 eV. The precursor's carbon has no sink in the model's main runs, so any that stays shuts the face, and limits the growth by assumption. A lack of deposition by the precursor alone, or a window's upper end, is therefore no sign that it's stable. In the other limit, if its carbon can also become graphite with no barrier, which may be too easy, the precursor alone first goes on depositing at 50 °C in rev-vdW-DF2. Only bare C atoms and chains become graphite, so any other fragments can jam the face, and delay that by over 100 K.", "rev-vdW-DF2": 323.0, "r²SCAN+rVV10": 323.0, "optB88-vdW": 323.0}, {"member": "O2", "note": "None up to 923 K in rev-vdW-DF2, r²SCAN+rVV10 and RPBE. The cycles already deposit from 523 K in rev-vdW-DF2 (solid C), 573 K in r²SCAN+rVV10 (solid C), 523 K in optB88-vdW (solid Cu3N) and 923 K in RPBE (solid C), and only the favouring of that solid keeps this from counting. How much of it would form wasn't calculated. With O2 or O3 alone, all 12 checked published processes of Co, Cu, Ni and W gave oxides, which can't grow in these cycles, so the growth of metallic Cu is probably false. As the precursor lands, a ligand already lets go of much of its hold on the metal, so its binding includes that, and its first barriers aren't those of the whole molecule. Whether a search finds such a form is partly chance, and can make similar precursors' binding differ by over 2 eV. The precursor's carbon has no sink in the model's main runs, so any that stays shuts the face, and limits the growth by assumption. A lack of deposition by the precursor alone, or a window's upper end, is therefore no sign that it's stable. In the other limit, if its carbon can also become graphite with no barrier, which may be too easy, the precursor alone first goes on depositing at 50 °C in rev-vdW-DF2. Only bare C atoms and chains become graphite, so any other fragments can jam the face, and delay that by over 100 K. At 250 °C in rev-vdW-DF2; 250 °C in optB88-vdW the cycles don't settle, but swing, and their mean is given. Such swings need the model's uniform layer, and may not be real. Near or below the simulated amounts of N* and O*, DFT's layers rebuild the face or react, so their saturation is unsure, and a real face may go on reacting.", "optB88-vdW": 548.0}, {"member": "O2 and then H2", "note": "None up to 923 K in RPBE. With shared crowding, none. The cycles already deposit from 473 K in optB88-vdW (solid Cu3N), and only the favouring of that solid keeps this from counting. How much of it would form wasn't calculated. At 175 °C rev-vdW-DF2 favours solid CuO after O2, by 0.29 eV an atom. The model keeps such atoms on top, for another dose to remove, so a real film may be less pure, or that solid. As the precursor lands, a ligand already lets go of much of its hold on the metal, so its binding includes that, and its first barriers aren't those of the whole molecule. Whether a search finds such a form is partly chance, and can make similar precursors' binding differ by over 2 eV. The precursor's carbon has no sink in the model's main runs, so any that stays shuts the face, and limits the growth by assumption. A lack of deposition by the precursor alone, or a window's upper end, is therefore no sign that it's stable. In the other limit, if its carbon can also become graphite with no barrier, which may be too easy, the precursor alone first goes on depositing at 50 °C in rev-vdW-DF2. Only bare C atoms and chains become graphite, so any other fragments can jam the face, and delay that by over 100 K. Near or below the simulated amounts of N* and O*, DFT's layers rebuild the face or react, so their saturation is unsure, and a real face may go on reacting.", "rev-vdW-DF2": 448.0, "r²SCAN+rVV10": 423.0, "optB88-vdW": 523.0}, {"member": "O2 and then NH3", "note": "None up to 923 K in RPBE. With shared crowding, 473 K. The cycles already deposit from 398 K in r²SCAN+rVV10 (solid Cu3N), 398 K in optB88-vdW (solid Cu3N) and 923 K in RPBE (solid C), and only the favouring of that solid keeps this from counting. How much of it would form wasn't calculated. At 125 °C rev-vdW-DF2 favours solid C after O2, by 1.50 eV an atom; and Cu3N (which is unstable to its elements at 300 °C, and so stands for an impure film) after NH3, by 0.07 eV an atom. The model keeps such atoms on top, for another dose to remove, so a real film may be less pure, or that solid. As the precursor lands, a ligand already lets go of much of its hold on the metal, so its binding includes that, and its first barriers aren't those of the whole molecule. Whether a search finds such a form is partly chance, and can make similar precursors' binding differ by over 2 eV. The precursor's carbon has no sink in the model's main runs, so any that stays shuts the face, and limits the growth by assumption. A lack of deposition by the precursor alone, or a window's upper end, is therefore no sign that it's stable. In the other limit, if its carbon can also become graphite with no barrier, which may be too easy, the precursor alone first goes on depositing at 50 °C in rev-vdW-DF2. Only bare C atoms and chains become graphite, so any other fragments can jam the face, and delay that by over 100 K. Near or below the simulated amounts of NH* and O*, DFT's layers rebuild the face or react, so their saturation is unsure, and a real face may go on reacting.", "rev-vdW-DF2": 398.0, "r²SCAN+rVV10": 423.0, "optB88-vdW": 423.0}, {"member": "O3", "note": "None up to 923 K in RPBE. With shared crowding, none. The cycles already deposit from 448 K in rev-vdW-DF2 (solid C), 498 K in r²SCAN+rVV10 (solid C) and 448 K in optB88-vdW (solid C), and only the favouring of that solid keeps this from counting. How much of it would form wasn't calculated. With O2 or O3 alone, all 12 checked published processes of Co, Cu, Ni and W gave oxides, which can't grow in these cycles, so the growth of metallic Cu is probably false. As the precursor lands, a ligand already lets go of much of its hold on the metal, so its binding includes that, and its first barriers aren't those of the whole molecule. Whether a search finds such a form is partly chance, and can make similar precursors' binding differ by over 2 eV. The precursor's carbon has no sink in the model's main runs, so any that stays shuts the face, and limits the growth by assumption. A lack of deposition by the precursor alone, or a window's upper end, is therefore no sign that it's stable. In the other limit, if its carbon can also become graphite with no barrier, which may be too easy, the precursor alone first goes on depositing at 50 °C in rev-vdW-DF2. Only bare C atoms and chains become graphite, so any other fragments can jam the face, and delay that by over 100 K. CuO leaves as fast as its vapour pressure in the model allows at 600 to 650 °C in RPBE. That rate is an upper bound, and the pressure can be several powers of ten off, so any etching, onset or end of growth there is unsure. Near or below the simulated amounts of O*, DFT's layers rebuild the face or react, so their saturation is unsure, and a real face may go on reacting.", "rev-vdW-DF2": 473.0, "r²SCAN+rVV10": 548.0, "optB88-vdW": 498.0}, {"member": "O3 and then H2", "note": "None up to 923 K in RPBE. With shared crowding, none. The cycles already deposit from 398 K in rev-vdW-DF2 (solid C) and 448 K in optB88-vdW (solid C), and only the favouring of that solid keeps this from counting. How much of it would form wasn't calculated. As the precursor lands, a ligand already lets go of much of its hold on the metal, so its binding includes that, and its first barriers aren't those of the whole molecule. Whether a search finds such a form is partly chance, and can make similar precursors' binding differ by over 2 eV. The precursor's carbon has no sink in the model's main runs, so any that stays shuts the face, and limits the growth by assumption. A lack of deposition by the precursor alone, or a window's upper end, is therefore no sign that it's stable. In the other limit, if its carbon can also become graphite with no barrier, which may be too easy, the precursor alone first goes on depositing at 50 °C in rev-vdW-DF2. Only bare C atoms and chains become graphite, so any other fragments can jam the face, and delay that by over 100 K. CuO leaves as fast as its vapour pressure in the model allows at 600 to 650 °C in RPBE. That rate is an upper bound, and the pressure can be several powers of ten off, so any etching, onset or end of growth there is unsure. Near or below the simulated amounts of O*, DFT's layers rebuild the face or react, so their saturation is unsure, and a real face may go on reacting.", "rev-vdW-DF2": 448.0, "r²SCAN+rVV10": 348.0, "optB88-vdW": 498.0}, {"member": "Si2H6", "note": "None up to 923 K in rev-vdW-DF2, r²SCAN+rVV10, optB88-vdW and RPBE. The cycles already deposit from 323 K in rev-vdW-DF2 (solid Si), 323 K in r²SCAN+rVV10 (solid Si), 323 K in optB88-vdW (solid Si) and 923 K in RPBE (solid C), and only the favouring of that solid keeps this from counting. How much of it would form wasn't calculated. As the precursor lands, a ligand already lets go of much of its hold on the metal, so its binding includes that, and its first barriers aren't those of the whole molecule. Whether a search finds such a form is partly chance, and can make similar precursors' binding differ by over 2 eV. The precursor's carbon has no sink in the model's main runs, so any that stays shuts the face, and limits the growth by assumption. A lack of deposition by the precursor alone, or a window's upper end, is therefore no sign that it's stable. In the other limit, if its carbon can also become graphite with no barrier, which may be too easy, the precursor alone first goes on depositing at 50 °C in rev-vdW-DF2. Only bare C atoms and chains become graphite, so any other fragments can jam the face, and delay that by over 100 K."}, {"member": "SiH(CH3)3", "note": "None up to 923 K in RPBE. Perhaps lower in rev-vdW-DF2, r²SCAN+rVV10 and optB88-vdW. With shared crowding, 348 K. The cycles already deposit from 923 K in RPBE (solid C), and only the favouring of that solid keeps this from counting. How much of it would form wasn't calculated. As the precursor lands, a ligand already lets go of much of its hold on the metal, so its binding includes that, and its first barriers aren't those of the whole molecule. Whether a search finds such a form is partly chance, and can make similar precursors' binding differ by over 2 eV. The precursor's carbon has no sink in the model's main runs, so any that stays shuts the face, and limits the growth by assumption. A lack of deposition by the precursor alone, or a window's upper end, is therefore no sign that it's stable. In the other limit, if its carbon can also become graphite with no barrier, which may be too easy, the precursor alone first goes on depositing at 50 °C in rev-vdW-DF2. Only bare C atoms and chains become graphite, so any other fragments can jam the face, and delay that by over 100 K.", "rev-vdW-DF2": 323.0, "r²SCAN+rVV10": 323.0, "optB88-vdW": 323.0}, {"member": "SiH4", "note": "None up to 923 K in rev-vdW-DF2, r²SCAN+rVV10, optB88-vdW and RPBE. The cycles already deposit from 323 K in rev-vdW-DF2 (solid Si), 323 K in r²SCAN+rVV10 (solid Si), 323 K in optB88-vdW (solid Si) and 923 K in RPBE (solid C), and only the favouring of that solid keeps this from counting. How much of it would form wasn't calculated. As the precursor lands, a ligand already lets go of much of its hold on the metal, so its binding includes that, and its first barriers aren't those of the whole molecule. Whether a search finds such a form is partly chance, and can make similar precursors' binding differ by over 2 eV. The precursor's carbon has no sink in the model's main runs, so any that stays shuts the face, and limits the growth by assumption. A lack of deposition by the precursor alone, or a window's upper end, is therefore no sign that it's stable. In the other limit, if its carbon can also become graphite with no barrier, which may be too easy, the precursor alone first goes on depositing at 50 °C in rev-vdW-DF2. Only bare C atoms and chains become graphite, so any other fragments can jam the face, and delay that by over 100 K."}, {"member": "Zn(C2H5)2", "note": "None up to 923 K in r²SCAN+rVV10 and RPBE. Perhaps lower in rev-vdW-DF2 and optB88-vdW. The cycles already deposit from 923 K in r²SCAN+rVV10 (solid C), and only the favouring of that solid keeps this from counting. How much of it would form wasn't calculated. At 75 °C rev-vdW-DF2 favours solid Cu5Zn8 after Zn(C2H5)2, by 0.09 eV an atom. The model keeps such atoms on top, for another dose to remove, so a real film may be less pure, or that solid. As the precursor lands, a ligand already lets go of much of its hold on the metal, so its binding includes that, and its first barriers aren't those of the whole molecule. Whether a search finds such a form is partly chance, and can make similar precursors' binding differ by over 2 eV. The precursor's carbon has no sink in the model's main runs, so any that stays shuts the face, and limits the growth by assumption. A lack of deposition by the precursor alone, or a window's upper end, is therefore no sign that it's stable. In the other limit, if its carbon can also become graphite with no barrier, which may be too easy, the precursor alone first goes on depositing at 50 °C in rev-vdW-DF2. Only bare C atoms and chains become graphite, so any other fragments can jam the face, and delay that by over 100 K. Zn leaves as fast as its vapour pressure in the model allows at 50 to 100 °C in rev-vdW-DF2; 200 to 650 °C in r²SCAN+rVV10. That rate is an upper bound, and the pressure can be several powers of ten off, so any etching, onset or end of growth there is unsure.", "rev-vdW-DF2": 323.0, "optB88-vdW": 323.0}, {"member": "chd", "note": "None up to 923 K in RPBE. Perhaps lower in rev-vdW-DF2, r²SCAN+rVV10 and optB88-vdW. The cycles already deposit from 923 K in RPBE (solid C), and only the favouring of that solid keeps this from counting. How much of it would form wasn't calculated. As the precursor lands, a ligand already lets go of much of its hold on the metal, so its binding includes that, and its first barriers aren't those of the whole molecule. Whether a search finds such a form is partly chance, and can make similar precursors' binding differ by over 2 eV. The precursor's carbon has no sink in the model's main runs, so any that stays shuts the face, and limits the growth by assumption. A lack of deposition by the precursor alone, or a window's upper end, is therefore no sign that it's stable. In the other limit, if its carbon can also become graphite with no barrier, which may be too easy, the precursor alone first goes on depositing at 50 °C in rev-vdW-DF2. Only bare C atoms and chains become graphite, so any other fragments can jam the face, and delay that by over 100 K.", "rev-vdW-DF2": 323.0, "r²SCAN+rVV10": 323.0, "optB88-vdW": 323.0}], "agreement": {"margin": 25.0, "all methods": {"on_each_member's_sign": {"agree": 23, "disagree": 0}, "on_each_pair's_order": {"agree": 93, "disagree": 3, "too_close_to_tell": 157}}, "rev-vdW-DF2 against optB88-vdW": {"on_each_member's_sign": {"agree": 23, "disagree": 0}, "on_each_pair's_order": {"agree": 116, "disagree": 2, "too_close_to_tell": 135}, "mean_difference": -14.1, "mean_absolute_difference_as_percent_of_the_mean_size": 4.9, "mean_absolute_difference_in_changes_between_members_as_percent_of_their_mean_size": 36.6}, "r²SCAN+rVV10 against optB88-vdW": {"on_each_member's_sign": {"agree": 22, "disagree": 0}, "on_each_pair's_order": {"agree": 108, "disagree": 2, "too_close_to_tell": 121}, "mean_difference": -11.4, "mean_absolute_difference_as_percent_of_the_mean_size": 6.6, "mean_absolute_difference_in_changes_between_members_as_percent_of_their_mean_size": 56.6}}}, {"quantity": "the width of the film's window of self-limited growth up to 400 °C, in K (25 for each temperature in it)", "methods_and_checks": ["Our own mean-field simulations of thermal ALD on one face of the film, every 25 °C from 50 to 650 °C, with rate constants from plane-wave DFT: rev-vdW-DF2's structures and vibrations, and each functional's single points. Doses are 10 Pa of the precursor for 2 s and 100 Pa of each co-reactant for 10 s. optB88-vdW is close kin to rev-vdW-DF2, and RPBE has no dispersion, which can give a molecule a false barrier to landing. The model has only the film's own surface and buries free carbon only where a quantity says so, so it can miss the decomposition that ends a real window. It assumes that by-products never return, so that an uphill cycle can run, that a dose of Si or B limits itself, and that just one layer of a compound film can react in a cycle, and mixes freely. It also assumes that H and a co-reactant's own species don't crowd the precursor's, though in DFT's layers they do. Many windows rest on that, so a note gives rev-vdW-DF2's value with shared crowding where it differs. Each cycle has its own list of steps, whose choice can change a carbon-bearing precursor's growth hundreds of times, and decide whether there is any. A full layer can jam, since a step's products need their whole size in it, which can give a false lack of growth. Growth can be very sensitive to those sizes: making one residue 7% smaller cut one cycle's a hundredfold, and giving fragments that differ only in H their own sizes, in place of one, moved some onsets by over 200 K, in several functionals alike. Growth counts as the film's where it's near its composition, the precursor doesn't go on depositing with its residues, and no one foreign solid stays favoured, with over one atom a nm² of its foreign elements on the face, through all the doses (in unlimited growth, the precursor's) of the last cycle, or of most of the last ones where they swing. One usually is after some dose, so a real film may be impure. Growth doesn't count as self-limited where a longer dose of the precursor, or of a co-reactant with Al or Zn, was found to raise the deposit steeply, to several layers. All four functionals put every checked deposition from a halide, a carbonyl or RuO4 too far uphill, by about half of its enthalpy's mean size, so a lack of growth, or etching, may be false even where they agree. This model missed our pass mark against published processes (70% of each outcome right, and temperatures within 50 K, better than guessing their median and 75% in order). So did an earlier version, whose cases guided its changes. It ran at its own doses, on flat faces, and is fitted to no case, but wasn't built blind to any. Growth counted, self-limited or not, at any temperature that the paper tried, unless one foreign solid stayed favoured. The figures are rev-vdW-DF2's. Its new cases are too few for a pass. Of 6 processes that grew the metal, it grew it in 3, but all of those are just old cases with one more dose. In 6 that grew an oxide or a nitride, it grew no metal, but nothing else either. For 7 precursors, its temperatures of decomposition were a mean 219 K from the published ones (42% of the absolute temperature; +162 K with its sign), or 120 K (23%; +40 K) if their carbon can become graphite, against 85 K for guessing their median. Many of the published ones are only upper bounds, and one is disputed. On the old cases, which are no test of the changes, it grew the metal in 19 of the 24 that did (RPBE in 4, and rev-vdW-DF2 in 2 if every adsorbate crowds every other), and wrongly in 3 of the 11 that didn't. It was off by 78 K (16%; +58 K) in 18 lowest reported temperatures of growth, against 47 K for guessing, and by 267 K (50%; +255 K) in 8 of decomposition, or 126 K (24%; +37 K) with graphite, against 86 K. Temperatures outside 50 to 650 °C count as those ends, and without graphite 9 of the 15 precursors didn't decompose below 650 °C. Most of the processes that grew the metal burn the ligands of Ru, Rh or Ir, and none confirms the model's growth from a chloride, or of a silicide or an aluminide. The model also missed our pass mark on published processes for Co, Cu, Ni, Pt, W and four nitrides, with no silicide or aluminide among them. They were listed beforehand, but the model was then changed after runs on closely related cycles, and a few weren't calculated. In rev-vdW-DF2 it grew the metal in 13 of 15 that did (7 if every adsorbate crowds every other, and 4 in RPBE), though two of those were only a Cu precursor's own decomposition. The count stayed at 13 until more of nitrogen's steps were added, which made it 14, but that came after these results had been seen, so the gain is no test. It grew the metal in just 2 of 12 more that had been set aside as poorer tests. It grew a conducting nitride in 2 of 10 that did, and only from 450 °C. Of 28 that gave an oxide, another nitride or nothing, it wrongly grew the conductor in 11 (4 with that crowding), and nothing in 14. With O₂ or O₃ as the only co-reactant, all 12 processes of Co, Cu, Ni and W really gave oxides, but it gave the metal in 7. It was off by a mean 122 K (23% of the absolute temperature; +89 K with its sign) in 11 lowest reported temperatures of growth, most of all on the nitrides, against 79 K for guessing their median. In 11 temperatures of decomposition, many only bounds and none on Cu or Ni, it was off by 264 K (51%; +264 K), or 135 K (26%; +84 K) with graphite, against 66 K. Those figures count as 650 °C the 2 that didn't grow below that, and the 7 that didn't decompose (1 with graphite)."], "members": [{"member": "(CH3)2NNH2", "note": "As the precursor lands, a ligand already lets go of much of its hold on the metal, so its binding includes that, and its first barriers aren't those of the whole molecule. Whether a search finds such a form is partly chance, and can make similar precursors' binding differ by over 2 eV. The precursor's carbon has no sink in the model's main runs, so any that stays shuts the face, and limits the growth by assumption. A lack of deposition by the precursor alone, or a window's upper end, is therefore no sign that it's stable. In the other limit, if its carbon can also become graphite with no barrier, which may be too easy, the precursor alone first goes on depositing at 50 °C in rev-vdW-DF2. Only bare C atoms and chains become graphite, so any other fragments can jam the face, and delay that by over 100 K. Growth counts as self-limited at 100 °C in rev-vdW-DF2, though it's unlimited at a lower temperature. Only thresholds tell the two apart, so it may still rise in step with the dose. Near or below the simulated amounts of NH* and N*, DFT's layers rebuild the face or react, so their saturation is unsure, and a real face may go on reacting.", "rev-vdW-DF2": 0.0, "r²SCAN+rVV10": 0.0, "optB88-vdW": 0.0, "RPBE": 0.0}, {"member": "(CH3)3CNH2", "note": "As the precursor lands, a ligand already lets go of much of its hold on the metal, so its binding includes that, and its first barriers aren't those of the whole molecule. Whether a search finds such a form is partly chance, and can make similar precursors' binding differ by over 2 eV. The precursor's carbon has no sink in the model's main runs, so any that stays shuts the face, and limits the growth by assumption. A lack of deposition by the precursor alone, or a window's upper end, is therefore no sign that it's stable. In the other limit, if its carbon can also become graphite with no barrier, which may be too easy, the precursor alone first goes on depositing at 50 °C in rev-vdW-DF2. Only bare C atoms and chains become graphite, so any other fragments can jam the face, and delay that by over 100 K.", "rev-vdW-DF2": 0.0, "r²SCAN+rVV10": 0.0, "optB88-vdW": 0.0, "RPBE": 0.0}, {"member": "Al(CH3)3", "note": "As the precursor lands, a ligand already lets go of much of its hold on the metal, so its binding includes that, and its first barriers aren't those of the whole molecule. Whether a search finds such a form is partly chance, and can make similar precursors' binding differ by over 2 eV. The precursor's carbon has no sink in the model's main runs, so any that stays shuts the face, and limits the growth by assumption. A lack of deposition by the precursor alone, or a window's upper end, is therefore no sign that it's stable. In the other limit, if its carbon can also become graphite with no barrier, which may be too easy, the precursor alone first goes on depositing at 50 °C in rev-vdW-DF2. Only bare C atoms and chains become graphite, so any other fragments can jam the face, and delay that by over 100 K.", "rev-vdW-DF2": 0.0, "r²SCAN+rVV10": 0.0, "optB88-vdW": 0.0, "RPBE": 0.0}, {"member": "AlH3(N(CH3)3)", "note": "As the precursor lands, a ligand already lets go of much of its hold on the metal, so its binding includes that, and its first barriers aren't those of the whole molecule. Whether a search finds such a form is partly chance, and can make similar precursors' binding differ by over 2 eV. The precursor's carbon has no sink in the model's main runs, so any that stays shuts the face, and limits the growth by assumption. A lack of deposition by the precursor alone, or a window's upper end, is therefore no sign that it's stable. In the other limit, if its carbon can also become graphite with no barrier, which may be too easy, the precursor alone first goes on depositing at 50 °C in rev-vdW-DF2. Only bare C atoms and chains become graphite, so any other fragments can jam the face, and delay that by over 100 K.", "rev-vdW-DF2": 0.0, "r²SCAN+rVV10": 0.0, "optB88-vdW": 0.0, "RPBE": 0.0}, {"member": "B2H6", "note": "With shared crowding, 25 K. At 100 °C rev-vdW-DF2 favours solid B after B2H6, by 0.49 eV an atom. The model keeps such atoms on top, for another dose to remove, so a real film may be less pure, or that solid. As the precursor lands, a ligand already lets go of much of its hold on the metal, so its binding includes that, and its first barriers aren't those of the whole molecule. Whether a search finds such a form is partly chance, and can make similar precursors' binding differ by over 2 eV. The precursor's carbon has no sink in the model's main runs, so any that stays shuts the face, and limits the growth by assumption. A lack of deposition by the precursor alone, or a window's upper end, is therefore no sign that it's stable. In the other limit, if its carbon can also become graphite with no barrier, which may be too easy, the precursor alone first goes on depositing at 50 °C in rev-vdW-DF2. Only bare C atoms and chains become graphite, so any other fragments can jam the face, and delay that by over 100 K. Growth counts as self-limited at 100 °C in rev-vdW-DF2, though it's unlimited at a lower temperature. Only thresholds tell the two apart, so it may still rise in step with the dose.", "rev-vdW-DF2": 50.0, "r²SCAN+rVV10": 25.0, "optB88-vdW": 25.0, "RPBE": 0.0}, {"member": "CH3CH(CH3)OH", "note": "As the precursor lands, a ligand already lets go of much of its hold on the metal, so its binding includes that, and its first barriers aren't those of the whole molecule. Whether a search finds such a form is partly chance, and can make similar precursors' binding differ by over 2 eV. The precursor's carbon has no sink in the model's main runs, so any that stays shuts the face, and limits the growth by assumption. A lack of deposition by the precursor alone, or a window's upper end, is therefore no sign that it's stable. In the other limit, if its carbon can also become graphite with no barrier, which may be too easy, the precursor alone first goes on depositing at 50 °C in rev-vdW-DF2. Only bare C atoms and chains become graphite, so any other fragments can jam the face, and delay that by over 100 K.", "rev-vdW-DF2": 0.0, "r²SCAN+rVV10": 0.0, "optB88-vdW": 0.0, "RPBE": 0.0}, {"member": "CH3CH2I and then H2", "note": "As the precursor lands, a ligand already lets go of much of its hold on the metal, so its binding includes that, and its first barriers aren't those of the whole molecule. Whether a search finds such a form is partly chance, and can make similar precursors' binding differ by over 2 eV. The precursor's carbon has no sink in the model's main runs, so any that stays shuts the face, and limits the growth by assumption. A lack of deposition by the precursor alone, or a window's upper end, is therefore no sign that it's stable. In the other limit, if its carbon can also become graphite with no barrier, which may be too easy, the precursor alone first goes on depositing at 50 °C in rev-vdW-DF2. Only bare C atoms and chains become graphite, so any other fragments can jam the face, and delay that by over 100 K. Up to 400 °C the film is etched as CuI in only some functionals (375 to 400 °C in RPBE), so that may be their error. At 375 °C that gas's vapour pressure is about 1e-5 Pa in rev-vdW-DF2, 1e-8 Pa in r²SCAN+rVV10, 1e-5 Pa in optB88-vdW and 1e2 Pa in RPBE.", "rev-vdW-DF2": 0.0, "r²SCAN+rVV10": 0.0, "optB88-vdW": 0.0, "RPBE": 0.0}, {"member": "CH3CH2OH", "note": "As the precursor lands, a ligand already lets go of much of its hold on the metal, so its binding includes that, and its first barriers aren't those of the whole molecule. Whether a search finds such a form is partly chance, and can make similar precursors' binding differ by over 2 eV. The precursor's carbon has no sink in the model's main runs, so any that stays shuts the face, and limits the growth by assumption. A lack of deposition by the precursor alone, or a window's upper end, is therefore no sign that it's stable. In the other limit, if its carbon can also become graphite with no barrier, which may be too easy, the precursor alone first goes on depositing at 50 °C in rev-vdW-DF2. Only bare C atoms and chains become graphite, so any other fragments can jam the face, and delay that by over 100 K.", "rev-vdW-DF2": 0.0, "r²SCAN+rVV10": 0.0, "optB88-vdW": 0.0, "RPBE": 0.0}, {"member": "H2", "note": "As the precursor lands, a ligand already lets go of much of its hold on the metal, so its binding includes that, and its first barriers aren't those of the whole molecule. Whether a search finds such a form is partly chance, and can make similar precursors' binding differ by over 2 eV. The precursor's carbon has no sink in the model's main runs, so any that stays shuts the face, and limits the growth by assumption. A lack of deposition by the precursor alone, or a window's upper end, is therefore no sign that it's stable. In the other limit, if its carbon can also become graphite with no barrier, which may be too easy, the precursor alone first goes on depositing at 50 °C in rev-vdW-DF2. Only bare C atoms and chains become graphite, so any other fragments can jam the face, and delay that by over 100 K.", "rev-vdW-DF2": 0.0, "r²SCAN+rVV10": 0.0, "optB88-vdW": 0.0, "RPBE": 0.0}, {"member": "H2O", "note": "As the precursor lands, a ligand already lets go of much of its hold on the metal, so its binding includes that, and its first barriers aren't those of the whole molecule. Whether a search finds such a form is partly chance, and can make similar precursors' binding differ by over 2 eV. The precursor's carbon has no sink in the model's main runs, so any that stays shuts the face, and limits the growth by assumption. A lack of deposition by the precursor alone, or a window's upper end, is therefore no sign that it's stable. In the other limit, if its carbon can also become graphite with no barrier, which may be too easy, the precursor alone first goes on depositing at 50 °C in rev-vdW-DF2. Only bare C atoms and chains become graphite, so any other fragments can jam the face, and delay that by over 100 K.", "rev-vdW-DF2": 0.0, "r²SCAN+rVV10": 0.0, "optB88-vdW": 0.0, "RPBE": 0.0}, {"member": "H2O2", "note": "As the precursor lands, a ligand already lets go of much of its hold on the metal, so its binding includes that, and its first barriers aren't those of the whole molecule. Whether a search finds such a form is partly chance, and can make similar precursors' binding differ by over 2 eV. The precursor's carbon has no sink in the model's main runs, so any that stays shuts the face, and limits the growth by assumption. A lack of deposition by the precursor alone, or a window's upper end, is therefore no sign that it's stable. In the other limit, if its carbon can also become graphite with no barrier, which may be too easy, the precursor alone first goes on depositing at 50 °C in rev-vdW-DF2. Only bare C atoms and chains become graphite, so any other fragments can jam the face, and delay that by over 100 K. At 250 °C in optB88-vdW the cycles don't settle, but swing, and their mean is given. Such swings need the model's uniform layer, and may not be real. Near or below the simulated amounts of N* and O*, DFT's layers rebuild the face or react, so their saturation is unsure, and a real face may go on reacting.", "rev-vdW-DF2": 0.0, "r²SCAN+rVV10": 0.0, "optB88-vdW": 0.0, "RPBE": 0.0}, {"member": "HCHO", "note": "As the precursor lands, a ligand already lets go of much of its hold on the metal, so its binding includes that, and its first barriers aren't those of the whole molecule. Whether a search finds such a form is partly chance, and can make similar precursors' binding differ by over 2 eV. The precursor's carbon has no sink in the model's main runs, so any that stays shuts the face, and limits the growth by assumption. A lack of deposition by the precursor alone, or a window's upper end, is therefore no sign that it's stable. In the other limit, if its carbon can also become graphite with no barrier, which may be too easy, the precursor alone first goes on depositing at 50 °C in rev-vdW-DF2. Only bare C atoms and chains become graphite, so any other fragments can jam the face, and delay that by over 100 K.", "rev-vdW-DF2": 0.0, "r²SCAN+rVV10": 0.0, "optB88-vdW": 0.0, "RPBE": 0.0}, {"member": "HCOOH", "note": "As the precursor lands, a ligand already lets go of much of its hold on the metal, so its binding includes that, and its first barriers aren't those of the whole molecule. Whether a search finds such a form is partly chance, and can make similar precursors' binding differ by over 2 eV. The precursor's carbon has no sink in the model's main runs, so any that stays shuts the face, and limits the growth by assumption. A lack of deposition by the precursor alone, or a window's upper end, is therefore no sign that it's stable. In the other limit, if its carbon can also become graphite with no barrier, which may be too easy, the precursor alone first goes on depositing at 50 °C in rev-vdW-DF2. Only bare C atoms and chains become graphite, so any other fragments can jam the face, and delay that by over 100 K.", "rev-vdW-DF2": 25.0, "r²SCAN+rVV10": 0.0, "optB88-vdW": 0.0, "RPBE": 0.0}, {"member": "HI and then H2", "note": "As the precursor lands, a ligand already lets go of much of its hold on the metal, so its binding includes that, and its first barriers aren't those of the whole molecule. Whether a search finds such a form is partly chance, and can make similar precursors' binding differ by over 2 eV. The precursor's carbon has no sink in the model's main runs, so any that stays shuts the face, and limits the growth by assumption. A lack of deposition by the precursor alone, or a window's upper end, is therefore no sign that it's stable. In the other limit, if its carbon can also become graphite with no barrier, which may be too easy, the precursor alone first goes on depositing at 50 °C in rev-vdW-DF2. Only bare C atoms and chains become graphite, so any other fragments can jam the face, and delay that by over 100 K. Up to 400 °C the film is etched as CuI in only some functionals (250 to 400 °C in RPBE), so that may be their error. At 250 °C that gas's vapour pressure is about 1e-9 Pa in rev-vdW-DF2, 1e-13 Pa in r²SCAN+rVV10, 1e-9 Pa in optB88-vdW and 1e-1 Pa in RPBE.", "rev-vdW-DF2": 0.0, "r²SCAN+rVV10": 0.0, "optB88-vdW": 0.0, "RPBE": 0.0}, {"member": "N2H4", "note": "As the precursor lands, a ligand already lets go of much of its hold on the metal, so its binding includes that, and its first barriers aren't those of the whole molecule. Whether a search finds such a form is partly chance, and can make similar precursors' binding differ by over 2 eV. The precursor's carbon has no sink in the model's main runs, so any that stays shuts the face, and limits the growth by assumption. A lack of deposition by the precursor alone, or a window's upper end, is therefore no sign that it's stable. In the other limit, if its carbon can also become graphite with no barrier, which may be too easy, the precursor alone first goes on depositing at 50 °C in rev-vdW-DF2. Only bare C atoms and chains become graphite, so any other fragments can jam the face, and delay that by over 100 K. Near or below the simulated amounts of N*, DFT's layers rebuild the face or react, so their saturation is unsure, and a real face may go on reacting.", "rev-vdW-DF2": 0.0, "r²SCAN+rVV10": 0.0, "optB88-vdW": 0.0, "RPBE": 0.0}, {"member": "N2O", "note": "As the precursor lands, a ligand already lets go of much of its hold on the metal, so its binding includes that, and its first barriers aren't those of the whole molecule. Whether a search finds such a form is partly chance, and can make similar precursors' binding differ by over 2 eV. The precursor's carbon has no sink in the model's main runs, so any that stays shuts the face, and limits the growth by assumption. A lack of deposition by the precursor alone, or a window's upper end, is therefore no sign that it's stable. In the other limit, if its carbon can also become graphite with no barrier, which may be too easy, the precursor alone first goes on depositing at 50 °C in rev-vdW-DF2. Only bare C atoms and chains become graphite, so any other fragments can jam the face, and delay that by over 100 K. Near or below the simulated amounts of N* and O*, DFT's layers rebuild the face or react, so their saturation is unsure, and a real face may go on reacting.", "rev-vdW-DF2": 0.0, "r²SCAN+rVV10": 0.0, "optB88-vdW": 0.0, "RPBE": 0.0}, {"member": "NH3", "note": "As the precursor lands, a ligand already lets go of much of its hold on the metal, so its binding includes that, and its first barriers aren't those of the whole molecule. Whether a search finds such a form is partly chance, and can make similar precursors' binding differ by over 2 eV. The precursor's carbon has no sink in the model's main runs, so any that stays shuts the face, and limits the growth by assumption. A lack of deposition by the precursor alone, or a window's upper end, is therefore no sign that it's stable. In the other limit, if its carbon can also become graphite with no barrier, which may be too easy, the precursor alone first goes on depositing at 50 °C in rev-vdW-DF2. Only bare C atoms and chains become graphite, so any other fragments can jam the face, and delay that by over 100 K.", "rev-vdW-DF2": 0.0, "r²SCAN+rVV10": 0.0, "optB88-vdW": 0.0, "RPBE": 0.0}, {"member": "NH3 and then H2", "note": "As the precursor lands, a ligand already lets go of much of its hold on the metal, so its binding includes that, and its first barriers aren't those of the whole molecule. Whether a search finds such a form is partly chance, and can make similar precursors' binding differ by over 2 eV. The precursor's carbon has no sink in the model's main runs, so any that stays shuts the face, and limits the growth by assumption. A lack of deposition by the precursor alone, or a window's upper end, is therefore no sign that it's stable. In the other limit, if its carbon can also become graphite with no barrier, which may be too easy, the precursor alone first goes on depositing at 50 °C in rev-vdW-DF2. Only bare C atoms and chains become graphite, so any other fragments can jam the face, and delay that by over 100 K.", "rev-vdW-DF2": 0.0, "r²SCAN+rVV10": 0.0, "optB88-vdW": 0.0, "RPBE": 0.0}, {"member": "O2", "note": "With O2 or O3 alone, all 12 checked published processes of Co, Cu, Ni and W gave oxides, which can't grow in these cycles, so the growth of metallic Cu is probably false. As the precursor lands, a ligand already lets go of much of its hold on the metal, so its binding includes that, and its first barriers aren't those of the whole molecule. Whether a search finds such a form is partly chance, and can make similar precursors' binding differ by over 2 eV. The precursor's carbon has no sink in the model's main runs, so any that stays shuts the face, and limits the growth by assumption. A lack of deposition by the precursor alone, or a window's upper end, is therefore no sign that it's stable. In the other limit, if its carbon can also become graphite with no barrier, which may be too easy, the precursor alone first goes on depositing at 50 °C in rev-vdW-DF2. Only bare C atoms and chains become graphite, so any other fragments can jam the face, and delay that by over 100 K. At 250 °C in rev-vdW-DF2; 250 °C in optB88-vdW the cycles don't settle, but swing, and their mean is given. Such swings need the model's uniform layer, and may not be real. Near or below the simulated amounts of N* and O*, DFT's layers rebuild the face or react, so their saturation is unsure, and a real face may go on reacting.", "rev-vdW-DF2": 0.0, "r²SCAN+rVV10": 0.0, "optB88-vdW": 0.0, "RPBE": 0.0}, {"member": "O2 and then H2", "note": "As the precursor lands, a ligand already lets go of much of its hold on the metal, so its binding includes that, and its first barriers aren't those of the whole molecule. Whether a search finds such a form is partly chance, and can make similar precursors' binding differ by over 2 eV. The precursor's carbon has no sink in the model's main runs, so any that stays shuts the face, and limits the growth by assumption. A lack of deposition by the precursor alone, or a window's upper end, is therefore no sign that it's stable. In the other limit, if its carbon can also become graphite with no barrier, which may be too easy, the precursor alone first goes on depositing at 50 °C in rev-vdW-DF2. Only bare C atoms and chains become graphite, so any other fragments can jam the face, and delay that by over 100 K. Near or below the simulated amounts of N* and O*, DFT's layers rebuild the face or react, so their saturation is unsure, and a real face may go on reacting.", "rev-vdW-DF2": 0.0, "r²SCAN+rVV10": 0.0, "optB88-vdW": 0.0, "RPBE": 0.0}, {"member": "O2 and then NH3", "note": "As the precursor lands, a ligand already lets go of much of its hold on the metal, so its binding includes that, and its first barriers aren't those of the whole molecule. Whether a search finds such a form is partly chance, and can make similar precursors' binding differ by over 2 eV. The precursor's carbon has no sink in the model's main runs, so any that stays shuts the face, and limits the growth by assumption. A lack of deposition by the precursor alone, or a window's upper end, is therefore no sign that it's stable. In the other limit, if its carbon can also become graphite with no barrier, which may be too easy, the precursor alone first goes on depositing at 50 °C in rev-vdW-DF2. Only bare C atoms and chains become graphite, so any other fragments can jam the face, and delay that by over 100 K. Near or below the simulated amounts of NH* and O*, DFT's layers rebuild the face or react, so their saturation is unsure, and a real face may go on reacting.", "rev-vdW-DF2": 0.0, "r²SCAN+rVV10": 0.0, "optB88-vdW": 0.0, "RPBE": 0.0}, {"member": "O3", "note": "With O2 or O3 alone, all 12 checked published processes of Co, Cu, Ni and W gave oxides, which can't grow in these cycles, so the growth of metallic Cu is probably false. As the precursor lands, a ligand already lets go of much of its hold on the metal, so its binding includes that, and its first barriers aren't those of the whole molecule. Whether a search finds such a form is partly chance, and can make similar precursors' binding differ by over 2 eV. The precursor's carbon has no sink in the model's main runs, so any that stays shuts the face, and limits the growth by assumption. A lack of deposition by the precursor alone, or a window's upper end, is therefore no sign that it's stable. In the other limit, if its carbon can also become graphite with no barrier, which may be too easy, the precursor alone first goes on depositing at 50 °C in rev-vdW-DF2. Only bare C atoms and chains become graphite, so any other fragments can jam the face, and delay that by over 100 K. CuO leaves as fast as its vapour pressure in the model allows at 600 to 650 °C in RPBE. That rate is an upper bound, and the pressure can be several powers of ten off, so any etching, onset or end of growth there is unsure. Near or below the simulated amounts of O*, DFT's layers rebuild the face or react, so their saturation is unsure, and a real face may go on reacting.", "rev-vdW-DF2": 0.0, "r²SCAN+rVV10": 0.0, "optB88-vdW": 0.0, "RPBE": 0.0}, {"member": "O3 and then H2", "note": "As the precursor lands, a ligand already lets go of much of its hold on the metal, so its binding includes that, and its first barriers aren't those of the whole molecule. Whether a search finds such a form is partly chance, and can make similar precursors' binding differ by over 2 eV. The precursor's carbon has no sink in the model's main runs, so any that stays shuts the face, and limits the growth by assumption. A lack of deposition by the precursor alone, or a window's upper end, is therefore no sign that it's stable. In the other limit, if its carbon can also become graphite with no barrier, which may be too easy, the precursor alone first goes on depositing at 50 °C in rev-vdW-DF2. Only bare C atoms and chains become graphite, so any other fragments can jam the face, and delay that by over 100 K. CuO leaves as fast as its vapour pressure in the model allows at 600 to 650 °C in RPBE. That rate is an upper bound, and the pressure can be several powers of ten off, so any etching, onset or end of growth there is unsure. Near or below the simulated amounts of O*, DFT's layers rebuild the face or react, so their saturation is unsure, and a real face may go on reacting.", "rev-vdW-DF2": 0.0, "r²SCAN+rVV10": 0.0, "optB88-vdW": 0.0, "RPBE": 0.0}, {"member": "Si2H6", "note": "As the precursor lands, a ligand already lets go of much of its hold on the metal, so its binding includes that, and its first barriers aren't those of the whole molecule. Whether a search finds such a form is partly chance, and can make similar precursors' binding differ by over 2 eV. The precursor's carbon has no sink in the model's main runs, so any that stays shuts the face, and limits the growth by assumption. A lack of deposition by the precursor alone, or a window's upper end, is therefore no sign that it's stable. In the other limit, if its carbon can also become graphite with no barrier, which may be too easy, the precursor alone first goes on depositing at 50 °C in rev-vdW-DF2. Only bare C atoms and chains become graphite, so any other fragments can jam the face, and delay that by over 100 K.", "rev-vdW-DF2": 0.0, "r²SCAN+rVV10": 0.0, "optB88-vdW": 0.0, "RPBE": 0.0}, {"member": "SiH(CH3)3", "note": "As the precursor lands, a ligand already lets go of much of its hold on the metal, so its binding includes that, and its first barriers aren't those of the whole molecule. Whether a search finds such a form is partly chance, and can make similar precursors' binding differ by over 2 eV. The precursor's carbon has no sink in the model's main runs, so any that stays shuts the face, and limits the growth by assumption. A lack of deposition by the precursor alone, or a window's upper end, is therefore no sign that it's stable. In the other limit, if its carbon can also become graphite with no barrier, which may be too easy, the precursor alone first goes on depositing at 50 °C in rev-vdW-DF2. Only bare C atoms and chains become graphite, so any other fragments can jam the face, and delay that by over 100 K.", "rev-vdW-DF2": 0.0, "r²SCAN+rVV10": 0.0, "optB88-vdW": 0.0, "RPBE": 0.0}, {"member": "SiH4", "note": "As the precursor lands, a ligand already lets go of much of its hold on the metal, so its binding includes that, and its first barriers aren't those of the whole molecule. Whether a search finds such a form is partly chance, and can make similar precursors' binding differ by over 2 eV. The precursor's carbon has no sink in the model's main runs, so any that stays shuts the face, and limits the growth by assumption. A lack of deposition by the precursor alone, or a window's upper end, is therefore no sign that it's stable. In the other limit, if its carbon can also become graphite with no barrier, which may be too easy, the precursor alone first goes on depositing at 50 °C in rev-vdW-DF2. Only bare C atoms and chains become graphite, so any other fragments can jam the face, and delay that by over 100 K.", "rev-vdW-DF2": 0.0, "r²SCAN+rVV10": 0.0, "optB88-vdW": 0.0, "RPBE": 0.0}, {"member": "Zn(C2H5)2", "note": "With shared crowding, 0 K. At 75 °C rev-vdW-DF2 favours solid Cu5Zn8 after Zn(C2H5)2, by 0.09 eV an atom. The model keeps such atoms on top, for another dose to remove, so a real film may be less pure, or that solid. As the precursor lands, a ligand already lets go of much of its hold on the metal, so its binding includes that, and its first barriers aren't those of the whole molecule. Whether a search finds such a form is partly chance, and can make similar precursors' binding differ by over 2 eV. The precursor's carbon has no sink in the model's main runs, so any that stays shuts the face, and limits the growth by assumption. A lack of deposition by the precursor alone, or a window's upper end, is therefore no sign that it's stable. In the other limit, if its carbon can also become graphite with no barrier, which may be too easy, the precursor alone first goes on depositing at 50 °C in rev-vdW-DF2. Only bare C atoms and chains become graphite, so any other fragments can jam the face, and delay that by over 100 K. Zn leaves as fast as its vapour pressure in the model allows at 50 to 100 °C in rev-vdW-DF2; 200 to 650 °C in r²SCAN+rVV10. That rate is an upper bound, and the pressure can be several powers of ten off, so any etching, onset or end of growth there is unsure.", "rev-vdW-DF2": 25.0, "r²SCAN+rVV10": 0.0, "optB88-vdW": 50.0, "RPBE": 0.0}, {"member": "chd", "note": "With shared crowding, 25 K. As the precursor lands, a ligand already lets go of much of its hold on the metal, so its binding includes that, and its first barriers aren't those of the whole molecule. Whether a search finds such a form is partly chance, and can make similar precursors' binding differ by over 2 eV. The precursor's carbon has no sink in the model's main runs, so any that stays shuts the face, and limits the growth by assumption. A lack of deposition by the precursor alone, or a window's upper end, is therefore no sign that it's stable. In the other limit, if its carbon can also become graphite with no barrier, which may be too easy, the precursor alone first goes on depositing at 50 °C in rev-vdW-DF2. Only bare C atoms and chains become graphite, so any other fragments can jam the face, and delay that by over 100 K.", "rev-vdW-DF2": 0.0, "r²SCAN+rVV10": 25.0, "optB88-vdW": 25.0, "RPBE": 0.0}], "agreement": {"margin": 25.0, "all methods but RPBE": {"on_each_member's_sign": {"agree": 0, "disagree": 0, "too_close_to_tell": 28}, "on_each_pair's_order": {"agree": 0, "disagree": 0, "too_close_to_tell": 378}}, "all methods": {"on_each_member's_sign": {"agree": 0, "disagree": 0, "too_close_to_tell": 28}, "on_each_pair's_order": {"agree": 0, "disagree": 0, "too_close_to_tell": 378}}, "r²SCAN+rVV10 against rev-vdW-DF2": {"on_each_member's_sign": {"agree": 0, "disagree": 0, "too_close_to_tell": 28}, "on_each_pair's_order": {"agree": 0, "disagree": 0, "too_close_to_tell": 378}, "mean_difference": -1.79, "mean_absolute_difference_as_percent_of_the_mean_size": null, "mean_absolute_difference_in_changes_between_members_as_percent_of_their_mean_size": null}, "optB88-vdW against rev-vdW-DF2": {"on_each_member's_sign": {"agree": 0, "disagree": 0, "too_close_to_tell": 28}, "on_each_pair's_order": {"agree": 0, "disagree": 0, "too_close_to_tell": 378}, "mean_difference": 0.0, "mean_absolute_difference_as_percent_of_the_mean_size": null, "mean_absolute_difference_in_changes_between_members_as_percent_of_their_mean_size": null}, "RPBE against rev-vdW-DF2": {"on_each_member's_sign": {"agree": 0, "disagree": 0, "too_close_to_tell": 28}, "on_each_pair's_order": {"agree": 0, "disagree": 0, "too_close_to_tell": 378}, "mean_difference": -3.57, "mean_absolute_difference_as_percent_of_the_mean_size": null, "mean_absolute_difference_in_changes_between_members_as_percent_of_their_mean_size": null}}}]}